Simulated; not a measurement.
{"material": "amorphous Si₆₂Y₁₅Mg₁₄Al₉ oxynitride with 35% N", "family": "silicate, aluminate and oxynitride glasses", "design": {"Al": 9, "Mg": 14, "Sr": 0, "La": 0, "Y": 15, "Sc": 0, "Ta": 0, "Ti": 0, "nitrogen": 35}, "nominal_atomic_percent": {"Si": 24.99, "Y": 6.05, "Mg": 5.64, "Al": 3.63, "O": 38.8, "N": 20.89}, "method": "One small cell of this glass, which a learned potential quenched from the melt. r²SCAN in the DFT code relaxed the atoms without spin, in a cell whose volume the potential had set, and HSE06 was run on the result. A gap lies between a cell's highest filled and lowest empty levels at Γ, so tail and defect states count. The formation energy is from the elements' crystals and O₂ and N₂ molecules, with no correction. The quench is many orders of magnitude faster than any real melt's, and the glass has no hydrogen or pores, so a deposited film may be denser or lighter. This composition may crystallise, unmix or lose nitrogen when it is really melted.", "check_against_measurements": "None of these values has been checked against measurements.", "atoms_in_the_cell": {"Al": 3, "Mg": 4, "N": 16, "O": 30, "Si": 19, "Y": 5}, "shows_crystalline_order": false, "formation_energy_ev_per_atom": -2.379, "r2scan_gap_ev": 3.583, "hse06_gap_ev": 4.482, "relaxation": {"converged": true, "steps": 10, "energy_change_ev": -0.152, "largest_force_left_ev_per_angstrom": 0.036}, "structure_from_the_learned_potential": {"cubic_cell_side_angstrom": 9.879, "positions_angstrom": {"Al": [[8.511, 2.325, 0.817], [3.938, 1.254, 6.745], [0.32, 7.995, 9.201]], "Mg": [[1.642, 2.631, 7.705], [6.704, 1.783, 5.706], [4.36, 4.409, 7.371], [5.074, 7.991, 6.313]], "N": [[6.939, 2.754, 9.717], [3.028, 1.568, 4.969], [0.05, 3.39, 1.345], [1.478, 9.151, 0.182], [3.584, 6.489, 6.387], [8.177, 3.499, 6.004], [1.709, 3.697, 3.496], [2.391, 5.575, 1.171], [4.003, 9.828, 0.557], [2.913, 6.501, 3.574], [6.391, 0.141, 9.086], [5.595, 1.877, 3.867], [4.284, 4.256, 4.539], [5.247, 2.343, 7.344], [7.773, 1.162, 7.363], [0.171, 5.893, 2.995]], "O": [[7.039, 5.25, 0.664], [8.649, 5.577, 7.94], [5.653, 7.815, 0.718], [1.623, 8.506, 6.048], [6.237, 5.281, 7.311], [6.746, 8.228, 7.175], [3.33, 8.442, 8.102], [9.679, 2.936, 8.334], [5.481, 6.791, 4.537], [7.955, 6.052, 5.387], [1.255, 6.906, 8.175], [2.521, 3.689, 6.335], [2.272, 4.139, 8.8], [0.096, 8.686, 2.525], [7.733, 7.141, 2.982], [2.793, 2.855, 1.109], [0.369, 1.654, 6.186], [4.628, 4.433, 9.547], [7.926, 0.644, 4.341], [2.747, 1.017, 8.079], [9.105, 0.674, 0.743], [4.853, 0.008, 5.738], [8.777, 8.626, 8.482], [1.24, 1.112, 2.436], [3.839, 9.362, 3.34], [7.789, 2.421, 2.479], [5.224, 3.718, 1.909], [6.79, 4.652, 3.666], [6.468, 0.126, 1.953], [9.283, 7.032, 0.603]], "Si": [[9.251, 7.163, 2.291], [3.93, 6.004, 4.783], [2.822, 3.288, 4.816], [2.934, 9.654, 9.195], [2.368, 7.489, 7.081], [1.812, 5.477, 2.815], [6.404, 1.77, 8.444], [4.314, 0.67, 4.269], [1.442, 2.747, 2.015], [6.036, 4.021, 0.512], [0.508, 9.876, 1.402], [7.513, 9.437, 7.932], [5.634, 9.476, 0.616], [7.734, 5.019, 6.696], [5.464, 3.612, 3.486], [8.986, 2.337, 6.975], [6.974, 6.258, 4.114], [3.081, 4.287, 0.316], [7.031, 1.111, 3.1]], "Y": [[0.965, 0.15, 4.762], [9.059, 3.96, 3.666], [7.039, 6.77, 9.064], [0.271, 4.915, 9.446], [3.559, 7.834, 1.791]]}}, "structure_relaxed_by_dft": {"cubic_cell_side_angstrom": 9.879, "positions_angstrom": {"Al": [[8.482, 2.301, 0.871], [3.984, 1.232, 6.804], [0.329, 7.976, 9.209]], "Mg": [[1.665, 2.641, 7.618], [6.662, 1.711, 5.72], [4.425, 4.43, 7.343], [5.156, 8.001, 6.252]], "N": [[6.955, 2.767, 9.734], [3.051, 1.642, 5.084], [0.043, 3.366, 1.319], [1.462, 9.152, 0.199], [3.648, 6.516, 6.403], [8.165, 3.49, 5.982], [1.733, 3.7, 3.462], [2.375, 5.553, 1.144], [3.983, 9.858, 0.597], [2.917, 6.498, 3.572], [6.365, 0.154, 9.062], [5.543, 1.896, 3.852], [4.28, 4.276, 4.575], [5.269, 2.366, 7.345], [7.79, 1.171, 7.37], [0.191, 5.883, 3.021]], "O": [[7.013, 5.269, 0.666], [8.664, 5.559, 7.92], [5.63, 7.84, 0.694], [1.702, 8.512, 6.1], [6.258, 5.309, 7.298], [6.767, 8.234, 7.182], [3.35, 8.444, 8.176], [9.729, 2.924, 8.235], [5.489, 6.805, 4.506], [7.959, 6.053, 5.363], [1.284, 6.894, 8.192], [2.359, 3.86, 6.272], [2.278, 4.097, 8.794], [0.108, 8.674, 2.541], [7.739, 7.127, 2.953], [2.808, 2.839, 1.101], [0.328, 1.616, 6.042], [4.635, 4.422, 9.536], [7.719, 0.516, 4.395], [2.748, 1.016, 8.081], [9.073, 0.655, 0.779], [4.871, 0.035, 5.731], [8.768, 8.609, 8.528], [1.228, 1.113, 2.438], [3.631, 9.431, 3.425], [7.808, 2.372, 2.552], [5.221, 3.719, 1.91], [6.774, 4.652, 3.65], [6.419, 0.141, 1.94], [9.315, 7.001, 0.615]], "Si": [[9.271, 7.141, 2.298], [3.934, 6.025, 4.786], [2.793, 3.341, 4.833], [2.916, 9.68, 9.232], [2.429, 7.488, 7.138], [1.831, 5.466, 2.79], [6.43, 1.784, 8.453], [4.268, 0.721, 4.298], [1.451, 2.745, 1.994], [6.032, 4.03, 0.516], [0.491, 9.875, 1.415], [7.524, 9.447, 7.943], [5.611, 9.495, 0.589], [7.746, 5.015, 6.679], [5.437, 3.623, 3.495], [9.004, 2.314, 6.91], [6.979, 6.25, 4.093], [3.091, 4.267, 0.302], [6.962, 1.09, 3.121]], "Y": [[1.157, 0.09, 4.731], [9.095, 3.938, 3.704], [7.067, 6.763, 9.043], [0.291, 4.863, 9.404], [3.555, 7.844, 1.763]]}}, "run_times": ["a learned potential's quench at 7 K/ps in LAMMPS, 4 melts to a run, 4 runs (397 to 402 atoms): 3,800 to 3,827 s each on 4 vCPUs (AMD EPYC).", "a learned potential's quench of 6 small cells in LAMMPS (77 atoms): 382 s on 4 vCPUs (AMD EPYC).", "r²SCAN relaxation, 6 runs (77 to 82 atoms): 23 to 60 s each on 16 vCPUs (Intel Xeon).", "r²SCAN single point, 6 runs (77 to 82 atoms): 8 to 14 s each on 16 vCPUs (Intel Xeon).", "HSE06 single point, 6 runs (77 to 82 atoms): 20 to 37 s each on 16 vCPUs (Intel Xeon)."]}